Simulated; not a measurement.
{"property": "segregation of a dopant, solute or vacancy to a planar fault", "host": "Rh", "host_structure": "fcc", "fault": "top of the slip by 1/6[1 1 -2] on (1 1 1)", "guest": "Te on a site of Rh", "series": ["Guests on sites of Rh at the top of the slip by 1/6[1 1 -2] on (1 1 1) in fcc Rh"], "definition": "A segregation energy is that of the cell with the guest at a site, less that with it at the reference, 9.9 Å from the fault's middle. A negative one means that the fault binds the guest. The crystal has slipped by 0.56 of the vector, where its energy is highest, so a negative one lowers the barrier to slip.", "method": "r²SCAN, with plane waves and PAW, in a fixed periodic cell of 120 sites, in which the faults lie 22 Å apart and the guest 9.3 Å from its images. The learned potential PET-MAD, which knows no charge, relaxed 15 starts, with the guest or its neighbours pushed off each site. r²SCAN relaxed every atom, from each ideal site, keeping each start's symmetry, with each atomic plane's centre held sideways. The plane waves faded out smoothly about a cutoff of 450 eV, with Gaussian smearing of 0.2 eV, and energies are taken to zero width. It was relaxed on 4×4×1 k-points, and its energy is on 7×7×2. The DFT code's search for lower electronic states ran on each final structure, on the coarser mesh, and included magnetic ones. PBEsol and RPBE repeated the main sites as single points on r²SCAN's structures, at 360 and 360 eV. The structures were scaled by 0.995 for PBEsol and 1.014 for RPBE, which brings the pure host to that functional's own volume. There is no spin–orbit coupling, and no vibration or temperature. Neighbours are listed out to 3.28 Å, or to 1.22 times the nearest one's distance if that is more.", "known_errors": "These segregation energies haven't been checked against measurements. Wider or longer cells, or denser k-meshes, moved the energies of ten substitutional solutes in nonmagnetic elemental metals by 0.005 eV (5%) on average, and at most by 0.02. Larger cells weren't tried in compounds. A search with three times the starts and no symmetry changed one of 13 cases drawn at random, none of them an interstitial, by over 0.01 eV. That was Ni in TiN, by 0.06, which can leave its site in several directions. A metal's expansion is an estimate, corrected by the finer mesh's stress and a guessed stiffness, and can differ by 0.05 Å from its relaxed structure's.", "segregation_energy_on_the_site_nearest_the_fault's_middle_eV": {"r2SCAN": -0.263, "PBEsol": -0.28, "RPBE": -0.25}, "agreement": "The methods agree on the sign. They span 0.03, or 11% of their mean size.", "sites": [{"height_ang": -1.14, "segregation_energy_eV": {"r2SCAN": -0.263, "PBEsol": -0.28, "RPBE": -0.25}, "r2SCAN": {"without_the_guest": {"neighbours_ang": "2 Rh at 2.649, 3 Rh at 2.680, 6 Rh at 2.688, 1 Rh at 3.193", "bader_charge_e": -0.01}, "neighbours_ang": "1 Rh at 2.668, 1 Rh at 2.673, 4 Rh at 2.715, 2 Rh at 2.735, 2 Rh at 2.742, 1 Rh at 2.755, 1 Rh at 3.218", "move_off_the_site_ang": 0.02, "bader_charge_e": 0.43, "segregation_on_the_coarser_mesh_eV": -0.27}}, {"height_ang": -3.32, "segregation_energy_eV": {"r2SCAN": -0.084, "PBEsol": -0.087, "RPBE": -0.075}, "r2SCAN": {"without_the_guest": {"neighbours_ang": "3 Rh at 2.680, 9 Rh at 2.687", "bader_charge_e": 0.01}, "neighbours_ang": "1 Rh at 2.707, 3 Rh at 2.713, 3 Rh at 2.723, 2 Rh at 2.734, 2 Rh at 2.754, 1 Rh at 2.764", "move_off_the_site_ang": 0.04, "bader_charge_e": 0.46, "segregation_on_the_coarser_mesh_eV": -0.094}}, {"height_ang": -5.52, "segregation_energy_eV": {"r2SCAN": 0.03}, "r2SCAN": {"without_the_guest": {"neighbours_ang": "12 Rh at 2.687", "bader_charge_e": 0.0}, "neighbours_ang": "4 Rh at 2.721, 2 Rh at 2.728, 5 Rh at 2.736, 1 Rh at 2.740", "move_off_the_site_ang": 0.0, "bader_charge_e": 0.44, "segregation_on_the_coarser_mesh_eV": 0.025}}, {"height_ang": -7.71, "segregation_energy_eV": {"r2SCAN": 0.016}, "r2SCAN": {"without_the_guest": {"neighbours_ang": "12 Rh at 2.688", "bader_charge_e": 0.0}, "neighbours_ang": "6 Rh at 2.724, 5 Rh at 2.737, 1 Rh at 2.742", "move_off_the_site_ang": 0.0, "bader_charge_e": 0.44, "segregation_on_the_coarser_mesh_eV": 0.016}}, {"height_ang": -9.91, "role": "the reference", "stands_at_eV": 0.0, "r2SCAN": {"without_the_guest": {"neighbours_ang": "12 Rh at 2.688", "bader_charge_e": 0.0}, "neighbours_ang": "5 Rh at 2.723, 1 Rh at 2.725, 5 Rh at 2.737, 1 Rh at 2.740", "move_off_the_site_ang": 0.0, "bader_charge_e": 0.44}}], "change_in_the_fault's_energy_for_each_percent_of_those_sites_mJ_per_m2": {"about": "It's an estimate for dilute guests spread at random, with no segregation. One part sums the energies on the 6 atomic planes of Rh nearest the fault, and is uncertain by about 2.5, from the reference alone. The other is from the fault's own stress, as each per cent changes the lattice by +0.146%, taken as alike along all axes.", "r2SCAN": -16.7, "its_parts": {"from_the_sites": -16.2, "from_the_lattice": -0.4}}, "relaxation_volume_at_the_reference_from_the_cell's_pressure_r2SCAN_ang3": 6.0, "clean_fault_r2SCAN": {"energy_mJ_per_m2": 496, "expansion_along_the_normal_ang": 0.06, "volume_for_each_site_ang3": 13.77}, "perfect_crystal_r2SCAN": {"space_group": "Fm-3m (225)", "unstrained_cell_to_which_the_indices_refer": {"a_ang": 3.801, "b_ang": 3.801, "c_ang": 3.801, "alpha": 90.0, "beta": 90.0, "gamma": 90.0}, "bulk_modulus_at_fixed_shape_and_sites_GPa": 281}, "structures_r2SCAN": {"about": "The atoms are those nearest the guest, in Å from it, with z along the fault's normal.", "cell_ang": [[8.063, -4.655, 0.0], [0.0, 9.311, 0.0], [-0.591, 1.21, 22.007]], "at_a_height_of_-1.14_ang": ["Te 0.000 0.000 0.000", "Rh -0.601 1.230 2.290", "Rh 0.765 -1.136 2.296", "Rh -1.353 -2.353 -0.014", "Rh 2.715 0.007 -0.008", "Rh -2.715 0.006 -0.016", "Rh 1.363 2.350 -0.010", "Rh 1.358 -0.789 -2.236", "Rh -0.006 1.574 -2.239", "Rh 1.356 -2.382 -0.020", "Rh -1.387 2.367 -0.026", "Rh -1.371 -0.789 -2.256", "Rh -1.961 -1.130 2.287", "Rh 2.105 1.217 2.297", "Rh 2.685 1.551 -2.207", "Rh -0.003 -3.106 -2.211", "Rh -2.694 1.553 -2.212", "Rh -0.594 -3.456 2.276", "Rh -3.291 1.217 2.276", "Rh 3.442 -1.119 2.276", "Rh 0.750 3.543 2.275", "Rh -0.596 -0.342 4.459", "Rh 2.093 -3.449 2.275", "Rh -1.941 3.539 2.274", "Rh 4.017 -2.328 -0.014", "Rh -0.007 4.645 -0.015", "Rh -4.028 -2.325 -0.019", "Rh 4.034 -0.780 -2.210", "Rh 2.693 -3.108 -2.212", "Rh -1.345 3.887 -2.213"], "at_the_reference": ["Te 0.000 0.000 0.000", "Rh -1.361 -2.355 0.001", "Rh 1.363 -2.356 0.003", "Rh -2.723 0.003 0.000", "Rh 1.362 2.360 0.000", "Rh 2.724 0.002 0.002", "Rh -1.362 2.361 -0.001", "Rh 1.363 -0.783 -2.238", "Rh -1.362 -0.785 -2.238", "Rh -1.361 0.789 2.239", "Rh 0.001 -1.573 2.241", "Rh 0.001 1.578 -2.238", "Rh 1.366 0.791 2.240", "Rh 0.001 -3.103 -2.202", "Rh -2.689 -1.550 2.205", "Rh 2.690 1.554 -2.202", "Rh 2.690 -1.551 2.205", "Rh -2.689 1.555 -2.203", "Rh 0.000 3.107 2.204", "Rh -4.030 -2.325 0.001", "Rh 0.001 -4.653 0.000", "Rh -4.031 2.330 0.001", "Rh -2.696 -3.105 -2.203", "Rh 4.040 -0.779 -2.202", "Rh 1.344 -3.887 2.205", "Rh 2.697 -3.105 -2.203", "Rh -4.039 0.784 2.204", "Rh 2.696 3.109 2.205", "Rh -1.342 3.890 -2.203", "Rh -2.696 3.109 2.204"]}, "run_times": ["r²SCAN relaxation of the perfect crystal, in the DFT code (1 atoms): 13 s on 8 vCPUs (AMD EPYC).", "r²SCAN single points of the perfect crystal, in the DFT code (10 atoms): 175 s on 8 vCPUs (AMD EPYC).", "r²SCAN relaxations and single points along a slip, in the DFT code, 2 runs (10 atoms): 179 to 1,861 s each on 16 vCPUs (AMD EPYC).", "a search of a guest's sites and forms on the learned potential PET-MAD (120 atoms): 48 s on 16 vCPUs (AMD EPYC).", "r²SCAN runs of the wide cell without a guest, in the DFT code, 2 runs (120 atoms): 190 to 1,125 s each on 16 vCPUs (AMD EPYC).", "r²SCAN relaxation and single point of a guest at one site, in the DFT code, 5 runs (120 atoms): 2,623 to 5,233 s each on 16 vCPUs (AMD EPYC, Intel Xeon).", "PBEsol search for the perfect crystal's volume, in the DFT code (1 atoms): 7 s on 8 vCPUs (AMD EPYC).", "PBEsol single points on r²SCAN's structures, in the DFT code, 3 runs (120 atoms): 1,702 to 2,726 s each on 16 vCPUs (Intel Xeon).", "RPBE search for the perfect crystal's volume, in the DFT code (1 atoms): 8 s on 8 vCPUs (AMD EPYC).", "RPBE single points on r²SCAN's structures, in the DFT code, 3 runs (120 atoms): 1,656 to 2,674 s each on 16 vCPUs (Intel Xeon)."]}